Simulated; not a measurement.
{"material": "R-3m RbYS₂(10-14) on R-3c AlF₃(11-20)", "family": "junctions of semiconductors and insulators", "design": {"substrate": "AlF3", "film": "RbYS2", "fit": 1}, "method": "One abrupt interface between two stoichiometric slabs in vacuum, at 0 K, with the film strained to the substrate. Indices are on the axes of each space group's standard setting. Each crystal was relaxed beforehand in r²SCAN+rVV10 in VASP. The learned potential PET-MAD ranked its faces and endings, and with D3 chose the arrangement, and but for magnetic metals and some other magnets set the film's thinning and inner displacements and each slab's far face, which DFT holds as they are. r²SCAN+rVV10 in our DFT code (PAW, 480 eV, dipole correction) relaxed up to 6 Å on each side of the interface, and the same atoms of each slab alone, for up to three pairs of endings. The values are those of the pair with the highest work of separation less the cost of its two cuts, which is the potential's less what the bare slabs gain in DFT. Band edges are those of the unstrained bulk crystals in HSE06, plus any spin–orbit shift from r²SCAN in VASP, lined up by the atoms' potentials in each slab's middle, and followed to the interface along any field there.", "check_against_measurements": {"summary": "The valence offsets were compared with published measurements on 103 pairs, whatever face was measured, and the conduction offsets on 40, many of them derived from measured gaps. They were 0.91 and 0.93 eV off (root mean square). Half of the valence offsets were within 0.38 eV, but 19 missed by over 1 eV, and the worst by 3.9 eV. Sorted afterwards, those with a face that is said to be made neutral by a partly filled plane, or with a warning of a field, did no better than predicting no change, and those with a gap of over 6 eV were about 1.2 eV off. The work and the dipole are unchecked. About a fifth of the library was added after this comparison: most of its magnets, ordered alloys and semimetals, every crystal of over 24 atoms, and those with Pr, Nd or a noble gas.", "properties": {"valence offset": {"bar": "missed, with a mean error in a change of 0.92 eV, against a bar of 0.35 and 1.76 for predicting no change", "least_change_taken_as_resolved": "0.95 eV"}, "conduction offset": {"bar": "missed, with a mean error in a change of 0.70 eV, against a bar of 0.35 and 1.42 for predicting no change", "least_change_taken_as_resolved": "0.95 eV"}}}, "known_limit": "Our DFT code often warns that a k-mesh, which is shifted off Γ, lacks the crystal's symmetry. For 107 bulk crystals with that warning, the HSE06 gaps were within 0.1 eV of VASP's. Its effect on the slabs is untested.", "warnings": ["Nothing tests how far the two crystals would react in time, or whether this interface could be grown. Other faces, endings or oxygen contents can give very different values."], "caution": "Some of these results are doubtful; see the notes after them.", "substrate": {"formula": "AlF3", "space_group": "R-3c", "lattice_lengths_A": [4.795, 4.795, 12.48], "face": "(11-20)", "cells_in_the_ending": 1, "outer_planes_before_relaxing": "F₂, F at 0.5 Å, Al₂ at 1.0 Å, F at 1.4 Å", "on_the_relaxed_bare_face": "each element's outermost atom lies at a depth of 0.0 Å for F and 1.4 Å for Al", "hse06_gap_eV": 10.75, "r2scan_rvv10_gap_without_spin_orbit_coupling_eV": 9.22, "spin_orbit_coupling_included": false, "bare_ionisation_energy_eV": 13.94, "bare_electron_affinity_eV": 3.19}, "film": {"formula": "RbYS2", "space_group": "R-3m", "lattice_lengths_A": [4.047, 4.047, 22.85], "face": "(10-14)", "cells_in_the_ending": 1, "outer_planes_before_relaxing": "RbYS, S at 0.4 Å, RbYS at 3.1 Å", "on_the_relaxed_bare_face": "each element's outermost atom lies at a depth of 0.0 Å for Rb, 0.1 Å for S and 0.6 Å for Y", "note": "The lattice lengths are the unstrained crystal's, and the bare levels the strained film's.", "hse06_gap_eV": 3.22, "r2scan_rvv10_gap_without_spin_orbit_coupling_eV": 2.65, "spin_orbit_coupling_included": true, "bare_ionisation_energy_eV": 5.04, "bare_electron_affinity_eV": 1.82}, "fit": "3 cells of RbYS₂(10-14) on 3 of AlF₃(11-20), with [20-2-1] along [1-102], in 103.6 Å² and 276 atoms; the film is strained by −0.4% and −4.1% in the plane and +1.1% along its normal", "values": {"valence_offset_eV": 7.07, "conduction_offset_eV": -0.46, "work_of_separation_J_per_m2": 0.58, "shortest_distance_across_A": 2.31, "interface_dipole_eV": -1.84, "alignment": "straddling (type I), with the lower conduction edge in RbYS₂ and the higher valence edge in RbYS₂"}, "standard_errors": {}, "definitions": {"valence_offset_eV": "The film's valence edge less the substrate's.", "conduction_offset_eV": "The film's conduction edge less the substrate's.", "work_of_separation_J_per_m2": "The energy to part the interface into two relaxed slabs, with the film still strained.", "shortest_distance_across_A": "The shortest distance between an atom of the substrate and one of the film.", "interface_dipole_eV": "How far joining raises the film's levels against the substrate's, from where a common vacuum level puts them."}, "search": ["the learned potential PET-MAD, with D3's dispersion, relaxed 32 placings, and has a work of separation of 0.68 J/m² for this one", "AlF₃ ends, before relaxing and in one cell of its face, in F₂, F at 0.5 Å, Al₂ at 1.0 Å, F at 1.4 Å", "RbYS₂ ends, before relaxing and in one cell of its face, in RbYS, S at 0.4 Å, RbYS at 3.1 Å"], "other_endings": [], "bonding": "shortest distance across 2.31 Å (S–Al, the film's atom first); contacts within 1.17 times their covalent radii and 0.7 Å of both atoms' shortest: S–Al 1.0 per nm² at 2.31 Å, Y–F 1.9 per nm² at 2.32–2.33 Å, Rb–F 4.8 per nm² at 2.65–2.87 Å", "structure": {"cell_A": [[5.392, 6.914, 0.0], [-9.598, 6.914, 0.0], [0.0, 0.0, 53.76]], "symbols": "F F F Al Al F F F F F F Al Al F F F F F F Al Al F F F F F F Al Al F F F F F F Al Al F F F F F F Al Al F F F F F F Al Al F F F F F F Al Al F F F F F F Al Al F F F F F F Al Al F F F F F F Al Al F F F F F F Al Al F F F F F F Al Al F F F F F F Al Al F F F F F F Al Al F F F F F F Al Al F F F F F F Al Al F F F F F F Al Al F F F F F F Al Al F F F F F F Al Al F F F F F F Al Al F F F F F F Al Al F F F F F F Al Al F F F F F F Al Al F F F S Rb Y S S Rb Y S S Rb Y S S Rb Y S S Rb Y S S Rb Y S S Rb Y S S Rb Y S S Rb Y S S Rb Y S S Rb Y S S Rb Y S S Rb Y S S Rb Y S S Rb Y S S Rb Y S S Rb Y S S Rb Y S S Rb Y S S Rb Y S S Rb Y S", "substrate_atoms": 192, "positions_from_the_learned_potential_A": [[-1.37, 9.85, 6.74], [-2.99, 7.42, 6.92], [-7.17, 5.19, 7.78], [-2.15, 6.93, 8.26], [-1.87, 10.36, 8.22], [-1.96, 8.64, 8.86], [-3.42, 10.67, 9.04], [-5.57, 6.61, 9.04], [-8.14, 6.53, 9.66], [-0.84, 10.73, 9.6], [0.51, 8.64, 10.1], [-4.78, 3.45, 10.56], [0.37, 6.92, 10.57], [-4.71, 5.18, 11.04], [-1.12, 7.25, 11.5], [-2.89, 10.03, 11.5], [-0.41, 10.02, 12.01], [-3.61, 7.25, 12.03], [-7.2, 5.19, 12.49], [-2.1, 6.91, 12.97], [-1.91, 10.37, 12.97], [-2.0, 8.64, 13.46], [-3.39, 10.72, 13.93], [-5.62, 6.56, 13.93], [-8.12, 6.56, 14.41], [-0.89, 10.72, 14.41], [0.49, 8.64, 14.89], [-4.8, 3.46, 15.37], [0.4, 6.91, 15.37], [-4.7, 5.19, 15.85], [-1.09, 7.26, 16.33], [-2.92, 10.02, 16.33], [-0.42, 10.02, 16.81], [-3.58, 7.26, 16.81], [-7.2, 5.19, 17.28], [-2.1, 6.91, 17.77], [-1.91, 10.37, 17.77], [-2.0, 8.64, 18.25], [-3.39, 10.72, 18.72], [-5.62, 6.56, 18.72], [-8.12, 6.56, 19.21], [-0.89, 10.72, 19.21], [0.49, 8.64, 19.68], [-4.8, 3.46, 20.17], [0.4, 6.91, 20.17], [-4.69, 5.18, 20.68], [-1.11, 7.31, 21.06], [-2.9, 10.0, 21.11], [-0.4, 10.05, 21.67], [-3.62, 7.27, 21.64], [-1.83, 12.09, 22.2], [-2.1, 6.91, 22.46], [-1.92, 10.34, 22.55], [-2.0, 8.61, 23.04], [-3.4, 10.66, 23.52], [-5.74, 6.57, 23.68], [-8.18, 6.69, 24.12], [-1.01, 10.63, 24.12], [0.58, 8.66, 24.19], [-4.44, 10.37, 24.88], [-4.48, 6.86, 24.87], [-4.36, 12.06, 25.4], [-0.73, 7.52, 25.95], [-3.79, 9.92, 26.36], [-6.37, 9.85, 6.74], [-7.99, 7.42, 6.92], [2.83, 5.19, 7.78], [-7.15, 6.93, 8.26], [-6.87, 10.36, 8.22], [-6.95, 8.64, 8.86], [1.18, 3.76, 9.04], [4.42, 6.61, 9.04], [1.86, 6.53, 9.66], [-5.83, 10.73, 9.6], [-4.49, 8.64, 10.1], [-4.38, 10.36, 10.56], [-4.62, 6.92, 10.57], [-4.31, 12.09, 11.04], [-6.11, 7.25, 11.5], [1.71, 3.12, 11.5], [-5.41, 10.02, 12.01], [-8.61, 7.25, 12.03], [2.8, 5.19, 12.49], [-7.1, 6.91, 12.97], [2.7, 3.46, 12.97], [-7.0, 8.64, 13.46], [1.21, 3.81, 13.93], [4.38, 6.56, 13.93], [1.88, 6.56, 14.41], [-5.89, 10.72, 14.41], [-4.5, 8.64, 14.89], [-4.4, 10.37, 15.37], [-4.6, 6.91, 15.37], [-4.3, 12.1, 15.85], [-6.08, 7.26, 16.33], [1.68, 3.11, 16.33], [-5.42, 10.02, 16.81], [-8.58, 7.26, 16.81], [2.8, 5.19, 17.28], [-7.1, 6.91, 17.77], [2.7, 3.46, 17.77], [-7.0, 8.64, 18.25], [1.21, 3.81, 18.72], [4.38, 6.56, 18.72], [1.88, 6.56, 19.21], [-5.89, 10.72, 19.21], [-4.5, 8.64, 19.68], [-4.4, 10.37, 20.17], [-4.6, 6.91, 20.17], [-4.3, 12.09, 20.68], [-6.08, 7.23, 21.21], [1.72, 3.12, 21.1], [-5.38, 10.02, 21.66], [-8.61, 7.27, 21.63], [2.86, 5.2, 22.16], [-7.18, 6.93, 22.63], [-6.9, 10.38, 22.54], [-7.05, 8.67, 23.06], [1.17, 3.87, 23.42], [4.36, 6.67, 23.66], [1.89, 6.58, 24.13], [-5.99, 10.67, 24.11], [-4.62, 8.6, 24.4], [0.29, 3.55, 24.89], [-0.03, 0.04, 25.27], [0.16, 5.26, 25.45], [-3.95, 7.24, 26.4], [1.56, 3.32, 25.97], [-1.77, 2.94, 6.74], [2.01, 7.42, 6.92], [-2.17, 5.19, 7.78], [2.84, 6.93, 8.26], [-2.27, 3.44, 8.22], [-2.35, 1.73, 8.86], [-3.82, 3.76, 9.04], [-0.57, 6.61, 9.04], [-3.14, 6.53, 9.66], [-1.23, 3.81, 9.6], [0.11, 1.72, 10.1], [0.22, 3.45, 10.56], [5.37, 6.92, 10.57], [0.29, 5.18, 11.04], [3.88, 7.25, 11.5], [-3.29, 3.12, 11.5], [-0.81, 3.11, 12.01], [1.39, 7.25, 12.03], [-2.2, 5.19, 12.49], [2.89, 6.91, 12.97], [-2.3, 3.46, 12.97], [-2.4, 1.73, 13.46], [-3.78, 3.81, 13.93], [-0.62, 6.56, 13.93], [-3.12, 6.56, 14.41], [-1.28, 3.81, 14.41], [0.1, 1.73, 14.89], [0.2, 3.46, 15.37], [-0.0, 0.0, 15.37], [0.3, 5.19, 15.85], [3.91, 7.26, 16.33], [-3.32, 3.11, 16.33], [-0.82, 3.11, 16.81], [1.41, 7.26, 16.81], [-2.2, 5.19, 17.28], [2.89, 6.91, 17.77], [-2.3, 3.46, 17.77], [-2.4, 1.73, 18.25], [-3.78, 3.81, 18.72], [-0.62, 6.56, 18.72], [-3.12, 6.56, 19.21], [-1.28, 3.81, 19.21], [0.1, 1.73, 19.68], [0.2, 3.46, 20.17], [-0.0, 0.0, 20.17], [0.28, 5.19, 20.69], [3.92, 7.27, 21.16], [-3.31, 3.09, 21.14], [-0.77, 3.09, 21.65], [1.41, 7.24, 21.66], [-2.19, 5.17, 22.02], [2.94, 6.94, 22.62], [-2.26, 3.45, 22.54], [-2.41, 1.76, 23.09], [-3.73, 3.87, 23.53], [-0.61, 6.5, 23.37], [-3.02, 6.52, 23.98], [-1.31, 3.83, 24.08], [-0.05, 1.82, 24.76], [0.56, 10.35, 24.81], [0.3, 6.95, 24.77], [-4.74, 5.13, 25.35], [3.82, 7.14, 26.16], [0.88, 9.78, 26.37], [0.2, 5.36, 46.93], [-3.03, 4.49, 47.02], [-0.37, 7.9, 46.45], [2.37, 8.28, 46.45], [-0.33, 7.94, 43.81], [-0.34, 4.81, 43.71], [2.41, 8.32, 43.68], [-3.48, 4.02, 43.44], [2.36, 8.24, 40.9], [-0.82, 7.42, 40.65], [-3.51, 3.97, 40.65], [-0.8, 4.3, 40.41], [-3.53, 3.9, 37.88], [1.89, 7.69, 37.64], [-0.81, 4.23, 37.63], [-1.29, 6.87, 37.39], [-0.82, 4.16, 34.86], [-4.0, 3.35, 34.62], [-1.3, 6.8, 34.62], [1.42, 7.14, 34.37], [-1.33, 6.73, 31.87], [-1.34, 3.64, 31.51], [1.38, 7.06, 31.55], [0.9, 9.7, 31.44], [1.33, 7.02, 28.81], [1.38, 3.81, 28.55], [3.97, 7.33, 28.45], [-1.78, 3.05, 28.3], [-3.0, 7.67, 46.93], [-6.23, 6.79, 47.02], [-3.57, 10.2, 46.45], [-0.83, 10.58, 46.45], [-3.53, 10.25, 43.81], [-3.54, 7.11, 43.71], [-0.79, 10.62, 43.68], [-6.68, 6.33, 43.44], [-0.84, 10.54, 40.9], [-4.02, 9.73, 40.65], [-6.71, 6.27, 40.65], [-4.0, 6.61, 40.41], [-6.73, 6.2, 37.88], [-1.31, 9.99, 37.64], [-4.01, 6.54, 37.63], [-4.49, 9.18, 37.39], [-4.02, 6.47, 34.86], [-7.2, 5.65, 34.62], [-4.5, 9.11, 34.62], [-1.78, 9.45, 34.37], [-4.56, 9.04, 31.87], [-4.49, 5.92, 31.62], [-1.83, 9.35, 31.59], [-2.35, 12.03, 31.37], [-1.82, 9.28, 28.91], [-1.9, 6.24, 28.04], [0.89, 9.73, 28.7], [-5.2, 5.35, 28.61], [-6.2, 9.97, 46.93], [0.17, 2.18, 47.02], [2.83, 5.6, 46.45], [-4.03, 12.89, 46.45], [2.87, 5.64, 43.81], [-6.73, 9.42, 43.71], [-3.99, 12.92, 43.68], [-0.28, 1.72, 43.44], [-4.04, 12.85, 40.9], [2.38, 5.12, 40.65], [-0.31, 1.66, 40.65], [-7.2, 8.91, 40.41], [-0.33, 1.59, 37.88], [-4.51, 12.3, 37.64], [-7.21, 8.84, 37.63], [1.91, 4.57, 37.39], [-7.22, 8.77, 34.86], [-0.8, 1.04, 34.62], [1.9, 4.5, 34.62], [-4.98, 11.75, 34.37], [1.84, 4.42, 31.87], [-7.68, 8.23, 31.59], [-5.05, 11.7, 31.58], [4.12, 7.43, 31.29], [-5.11, 11.63, 28.91], [-5.08, 8.53, 28.4], [-2.39, 11.83, 28.65], [-8.37, 7.23, 27.24]], "relaxed_positions_A": [[-1.37, 9.85, 6.74], [-2.99, 7.42, 6.92], [-7.17, 5.19, 7.78], [-2.15, 6.93, 8.26], [-1.87, 10.36, 8.22], [-1.96, 8.64, 8.86], [-3.42, 10.67, 9.04], [-5.57, 6.61, 9.04], [-8.14, 6.53, 9.66], [-0.84, 10.73, 9.6], [0.51, 8.64, 10.1], [-4.78, 3.45, 10.56], [0.37, 6.92, 10.57], [-4.71, 5.18, 11.04], [-1.12, 7.25, 11.5], [-2.89, 10.03, 11.5], [-0.41, 10.02, 12.01], [-3.61, 7.25, 12.03], [-7.2, 5.19, 12.49], [-2.1, 6.91, 12.97], [-1.91, 10.37, 12.97], [-2.0, 8.64, 13.46], [-3.39, 10.72, 13.93], [-5.62, 6.56, 13.93], [-8.12, 6.56, 14.41], [-0.89, 10.72, 14.41], [0.49, 8.64, 14.89], [-4.8, 3.46, 15.37], [0.4, 6.91, 15.37], [-4.7, 5.19, 15.85], [-1.09, 7.26, 16.33], [-2.92, 10.02, 16.33], [-0.42, 10.02, 16.81], [-3.58, 7.26, 16.81], [-7.2, 5.19, 17.28], [-2.1, 6.91, 17.77], [-1.91, 10.37, 17.77], [-2.0, 8.64, 18.25], [-3.39, 10.72, 18.72], [-5.62, 6.56, 18.72], [-8.12, 6.56, 19.21], [-0.89, 10.72, 19.21], [0.49, 8.64, 19.68], [-4.8, 3.46, 20.17], [0.4, 6.91, 20.17], [-4.69, 5.18, 20.65], [-1.11, 7.3, 21.05], [-2.9, 10.02, 21.09], [-0.41, 10.05, 21.64], [-3.6, 7.27, 21.6], [-1.84, 12.09, 22.17], [-2.1, 6.9, 22.48], [-1.92, 10.34, 22.55], [-1.99, 8.61, 23.01], [-3.41, 10.62, 23.5], [-5.7, 6.57, 23.63], [-8.17, 6.68, 24.09], [-1.0, 10.63, 24.09], [0.58, 8.65, 24.19], [-4.43, 10.38, 24.89], [-4.48, 6.86, 24.89], [-4.36, 12.07, 25.35], [-0.83, 7.51, 25.88], [-3.66, 9.93, 26.3], [-6.37, 9.85, 6.74], [-7.99, 7.42, 6.92], [2.83, 5.19, 7.78], [-7.15, 6.93, 8.26], [-6.87, 10.36, 8.22], [-6.95, 8.64, 8.86], [1.18, 3.76, 9.04], [4.42, 6.61, 9.04], [1.86, 6.53, 9.66], [-5.83, 10.73, 9.6], [-4.49, 8.64, 10.1], [-4.38, 10.36, 10.56], [-4.62, 6.92, 10.57], [-4.31, 12.09, 11.04], [-6.11, 7.25, 11.5], [1.71, 3.12, 11.5], [-5.41, 10.02, 12.01], [-8.61, 7.25, 12.03], [2.8, 5.19, 12.49], [-7.1, 6.91, 12.97], [2.7, 3.46, 12.97], [-7.0, 8.64, 13.46], [1.21, 3.81, 13.93], [4.38, 6.56, 13.93], [1.88, 6.56, 14.41], [-5.89, 10.72, 14.41], [-4.5, 8.64, 14.89], [-4.4, 10.37, 15.37], [-4.6, 6.91, 15.37], [-4.3, 12.1, 15.85], [-6.08, 7.26, 16.33], [1.68, 3.11, 16.33], [-5.42, 10.02, 16.81], [-8.58, 7.26, 16.81], [2.8, 5.19, 17.28], [-7.1, 6.91, 17.77], [2.7, 3.46, 17.77], [-7.0, 8.64, 18.25], [1.21, 3.81, 18.72], [4.38, 6.56, 18.72], [1.88, 6.56, 19.21], [-5.89, 10.72, 19.21], [-4.5, 8.64, 19.68], [-4.4, 10.37, 20.17], [-4.6, 6.91, 20.17], [-4.3, 12.09, 20.65], [-6.08, 7.22, 21.18], [1.71, 3.13, 21.09], [-5.41, 10.03, 21.63], [-8.59, 7.25, 21.61], [2.83, 5.2, 22.14], [-7.17, 6.92, 22.64], [-6.91, 10.38, 22.56], [-7.05, 8.67, 23.03], [1.16, 3.84, 23.43], [4.37, 6.66, 23.62], [1.87, 6.58, 24.1], [-5.97, 10.68, 24.08], [-4.67, 8.61, 24.46], [0.28, 3.53, 24.93], [-0.02, 0.05, 25.28], [0.17, 5.27, 25.43], [-3.88, 7.24, 26.38], [1.6, 3.32, 25.94], [-1.77, 2.94, 6.74], [2.01, 7.42, 6.92], [-2.17, 5.19, 7.78], [2.84, 6.93, 8.26], [-2.27, 3.44, 8.22], [-2.35, 1.73, 8.86], [-3.82, 3.76, 9.04], [-0.57, 6.61, 9.04], [-3.14, 6.53, 9.66], [-1.23, 3.81, 9.6], [0.11, 1.72, 10.1], [0.22, 3.45, 10.56], [5.37, 6.92, 10.57], [0.29, 5.18, 11.04], [3.88, 7.25, 11.5], [-3.29, 3.12, 11.5], [-0.81, 3.11, 12.01], [1.39, 7.25, 12.03], [-2.2, 5.19, 12.49], [2.89, 6.91, 12.97], [-2.3, 3.46, 12.97], [-2.4, 1.73, 13.46], [-3.78, 3.81, 13.93], [-0.62, 6.56, 13.93], [-3.12, 6.56, 14.41], [-1.28, 3.81, 14.41], [0.1, 1.73, 14.89], [0.2, 3.46, 15.37], [0.0, 0.0, 15.37], [0.3, 5.19, 15.85], [3.91, 7.26, 16.33], [-3.32, 3.11, 16.33], [-0.82, 3.11, 16.81], [1.41, 7.26, 16.81], [-2.2, 5.19, 17.28], [2.89, 6.91, 17.77], [-2.3, 3.46, 17.77], [-2.4, 1.73, 18.25], [-3.78, 3.81, 18.72], [-0.62, 6.56, 18.72], [-3.12, 6.56, 19.21], [-1.28, 3.81, 19.21], [0.1, 1.73, 19.68], [0.2, 3.46, 20.17], [0.0, 0.0, 20.17], [0.28, 5.19, 20.65], [3.92, 7.26, 21.14], [-3.31, 3.11, 21.12], [-0.79, 3.1, 21.62], [1.42, 7.23, 21.63], [-2.19, 5.17, 22.01], [2.94, 6.93, 22.64], [-2.26, 3.46, 22.56], [-2.4, 1.76, 23.05], [-3.73, 3.84, 23.53], [-0.6, 6.51, 23.35], [-3.05, 6.53, 23.94], [-1.29, 3.84, 24.05], [-0.05, 1.81, 24.72], [0.55, 10.34, 24.82], [0.29, 6.95, 24.79], [-4.74, 5.14, 25.32], [3.82, 7.13, 26.09], [0.78, 9.76, 26.37], [0.22, 5.38, 46.86], [-3.01, 4.51, 46.95], [-0.36, 7.92, 46.39], [2.38, 8.29, 46.39], [-0.31, 7.96, 43.74], [-0.32, 4.82, 43.64], [2.43, 8.33, 43.61], [-3.47, 4.04, 43.38], [2.37, 8.26, 40.83], [-0.8, 7.44, 40.59], [-3.5, 3.98, 40.59], [-0.78, 4.32, 40.34], [-3.51, 3.91, 37.81], [1.9, 7.71, 37.57], [-0.79, 4.25, 37.57], [-1.27, 6.89, 37.32], [-0.81, 4.18, 34.8], [-3.98, 3.36, 34.55], [-1.29, 6.82, 34.55], [1.43, 7.16, 34.31], [-1.31, 6.75, 31.77], [-1.3, 3.67, 31.42], [1.39, 7.08, 31.51], [0.94, 9.72, 31.38], [1.33, 7.04, 28.71], [1.41, 3.81, 28.54], [3.97, 7.34, 28.4], [-1.75, 3.06, 28.05], [-2.98, 7.68, 46.86], [-6.21, 6.81, 46.95], [-3.56, 10.22, 46.39], [-0.82, 10.6, 46.39], [-3.51, 10.27, 43.74], [-3.52, 7.13, 43.64], [-0.77, 10.64, 43.61], [-6.67, 6.35, 43.38], [-0.83, 10.56, 40.83], [-4.0, 9.75, 40.59], [-6.7, 6.29, 40.59], [-3.98, 6.63, 40.34], [-6.71, 6.22, 37.81], [-1.3, 10.01, 37.57], [-3.99, 6.55, 37.57], [-4.47, 9.2, 37.32], [-4.01, 6.48, 34.8], [-7.18, 5.67, 34.55], [-4.49, 9.12, 34.55], [-1.77, 9.46, 34.31], [-4.53, 9.06, 31.78], [-4.48, 5.94, 31.59], [-1.81, 9.37, 31.56], [-2.32, 12.06, 31.31], [-1.78, 9.32, 28.84], [-1.88, 6.27, 28.11], [0.92, 9.76, 28.68], [-5.16, 5.38, 28.53], [-6.18, 9.99, 46.86], [0.19, 2.2, 46.95], [2.84, 5.61, 46.39], [-4.02, 12.9, 46.39], [2.89, 5.66, 43.74], [-6.72, 9.43, 43.64], [-3.97, 12.94, 43.61], [-0.27, 1.74, 43.38], [-4.03, 12.87, 40.83], [2.39, 5.14, 40.59], [-0.3, 1.68, 40.59], [-7.18, 8.93, 40.34], [-0.31, 1.61, 37.81], [-4.5, 12.32, 37.57], [-7.19, 8.86, 37.57], [1.93, 4.59, 37.32], [-7.21, 8.79, 34.8], [-0.79, 1.06, 34.55], [1.91, 4.52, 34.55], [-4.97, 11.77, 34.31], [1.87, 4.44, 31.78], [-7.67, 8.26, 31.58], [-5.03, 11.71, 31.53], [4.14, 7.46, 31.18], [-5.09, 11.64, 28.82], [-4.98, 8.54, 28.43], [-2.36, 11.86, 28.64], [-8.37, 7.26, 27.21]], "largest_force_eV_per_A": 0.116}, "notes_on_the_results": {"warnings": ["The joined cell has rearranged, moving an atom of F in AlF₃ by 2.2 Å, and another search could end elsewhere."]}, "run_times": ["structure search with the learned potential PET-MAD and D3 (276 atoms): 1,156 s on 16 vCPUs (Intel Xeon).", "r²SCAN+rVV10 potentials and edges of a bulk crystal in our DFT code, 2 runs (4 to 8 atoms): 6 to 9 s each on 16 vCPUs (AMD EPYC, Intel Xeon).", "HSE06 band edges of a bulk crystal in our DFT code, 2 runs (4 to 8 atoms): 7 to 10 s each on 16 vCPUs (AMD EPYC, Intel Xeon).", "r²SCAN+rVV10 relaxation of a slab in our DFT code, 3 runs (84 to 276 atoms): 54 to 1,073 s each on 16 vCPUs (AMD EPYC).", "r²SCAN+rVV10 single point of a slab in our DFT code, 3 runs (84 to 276 atoms): 54 to 461 s each on 16 vCPUs (AMD EPYC)."]}